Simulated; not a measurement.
{"formula": "BeS", "space_group": "P6_3mc", "property": "Bader charges", "method": {"name": "r²SCAN, with Bader's analysis of the density", "program": "our DFT code", "known_error": "In our tests on over 100 crystals, our DFT code's and VASP's mean charges of an element differed by 0.01 e in the median, and by about 0.3 e at most, in perchlorates, where our DFT code's match a calculation with all the electrons."}, "notes": ["A Bader charge is not an oxidation state: in a salt it's usually smaller, and in an alloy it also counts how the atoms share the space.", "Our own script averages the atoms' charges, and gives any maximum of the density on a bond between two like atoms of a non-metal or metalloid to those atoms.", "The remaining notes are on the crystal's structure and ground state.", "The gap in r²SCAN is typically 20 to 30% too narrow, by our tests."], "values": {"mean_charges_e": {"Be": 1.67, "S": -1.67}, "mean_basin_volumes_Å3": {"Be": 2.0, "S": 26.9}}, "structure": {"cell": {"a": 3.442, "c": 56.259}, "sites": [["Be", "2a", 0, 0, 0], ["Be", "2a", 0, 0, 0.1499], ["Be", "2a", 0, 0, 0.2999], ["Be", "2b", "1/3", "2/3", 0.05], ["Be", "2b", "1/3", "2/3", 0.1999], ["Be", "2b", "1/3", "2/3", 0.3498], ["Be", "2b", "1/3", "2/3", 0.45], ["Be", "2b", "1/3", "2/3", 0.6], ["Be", "2b", "1/3", "2/3", 0.7499], ["Be", "2b", "1/3", "2/3", 0.8999], ["S", "2a", 0, 0, 0.0375], ["S", "2a", 0, 0, 0.1874], ["S", "2a", 0, 0, 0.3373], ["S", "2b", "1/3", "2/3", 0.0875], ["S", "2b", "1/3", "2/3", 0.2374], ["S", "2b", "1/3", "2/3", 0.3873], ["S", "2b", "1/3", "2/3", 0.4875], ["S", "2b", "1/3", "2/3", 0.6374], ["S", "2b", "1/3", "2/3", 0.7874], ["S", "2b", "1/3", "2/3", 0.9375]], "relaxed_in": "r²SCAN", "starting_structure": "a guess, made by putting other elements into another crystal's structure, and relaxing or resizing it with learned potentials"}, "ground_state": {"method": "r²SCAN", "program": "our DFT code", "energy_above_hull_meV_per_atom": 0, "magnetic_order": "none"}, "run_times": {"this_property": ["Our DFT code, r²SCAN single point with Bader charges (40 atoms, 121 k-points): 16 s on 16 vCPUs (AMD EPYC)."]}}